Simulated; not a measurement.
{"material": "P6₃/mmc MoSe₂(0001) on I4₁/a NbO₂(100)", "family": "junctions of semiconductors and insulators", "design": {"substrate": "NbO2", "film": "MoSe2", "fit": 1}, "method": "One abrupt interface between two stoichiometric slabs in vacuum, at 0 K, with the film strained to the substrate. Indices are on the axes of each space group's standard setting. Each crystal was relaxed beforehand in r²SCAN+rVV10 in VASP. The learned potential PET-MAD ranked its faces and endings, and with D3 chose the arrangement, and but for magnetic metals and some other magnets set the film's thinning and inner displacements and each slab's far face, which DFT holds as they are. r²SCAN+rVV10 in our DFT code (PAW, 480 eV, dipole correction) relaxed up to 6 Å on each side of the interface, and the same atoms of each slab alone, for up to three pairs of endings. The values are those of the pair with the highest work of separation less the cost of its two cuts, which is the potential's less what the bare slabs gain in DFT. Band edges are those of the unstrained bulk crystals in HSE06, plus any spin–orbit shift from r²SCAN in VASP, lined up by the atoms' potentials in each slab's middle, and followed to the interface along any field there.", "check_against_measurements": {"summary": "The valence offsets were compared with published measurements on 103 pairs, whatever face was measured, and the conduction offsets on 40, many of them derived from measured gaps. They were 0.91 and 0.93 eV off (root mean square). Half of the valence offsets were within 0.38 eV, but 19 missed by over 1 eV, and the worst by 3.9 eV. Sorted afterwards, those with a face that is said to be made neutral by a partly filled plane, or with a warning of a field, did no better than predicting no change, and those with a gap of over 6 eV were about 1.2 eV off. The work and the dipole are unchecked. About a fifth of the library was added after this comparison: most of its magnets, ordered alloys and semimetals, every crystal of over 24 atoms, and those with Pr, Nd or a noble gas.", "properties": {"valence offset": {"bar": "missed, with a mean error in a change of 0.92 eV, against a bar of 0.35 and 1.76 for predicting no change", "least_change_taken_as_resolved": "0.95 eV"}, "conduction offset": {"bar": "missed, with a mean error in a change of 0.70 eV, against a bar of 0.35 and 1.42 for predicting no change", "least_change_taken_as_resolved": "0.95 eV"}}}, "known_limit": "Our DFT code often warns that a k-mesh, which is shifted off Γ, lacks the crystal's symmetry. For 107 bulk crystals with that warning, the HSE06 gaps were within 0.1 eV of VASP's. Its effect on the slabs is untested.", "warnings": ["Only those faces of NbO₂ that have small cells were tried, so it may have one of lower energy.", "Nothing tests how far the two crystals would react in time, or whether this interface could be grown. Other faces, endings or oxygen contents can give very different values."], "caution": "Some of these results are doubtful; see the notes after them.", "substrate": {"formula": "NbO2", "space_group": "I4_1/a", "lattice_lengths_A": [13.685, 13.685, 5.986], "face": "(100)", "cells_in_the_ending": 1, "outer_planes_before_relaxing": "O₄, Nb₈O₈ at 1.5 Å, O₄ at 3.0 Å", "on_the_relaxed_bare_face": "each element's outermost atom lies at a depth of 0.0 Å for O and 1.1 Å for Nb", "hse06_gap_eV": 1.52, "r2scan_rvv10_gap_without_spin_orbit_coupling_eV": 0.72, "spin_orbit_coupling_included": true, "bare_ionisation_energy_eV": 4.89, "bare_electron_affinity_eV": 3.37}, "film": {"formula": "MoSe2", "space_group": "P6_3/mmc", "lattice_lengths_A": [3.31, 3.31, 13.126], "face": "(0001)", "cells_in_the_ending": 1, "outer_planes_before_relaxing": "Se, Mo at 1.7 Å", "on_the_relaxed_bare_face": "each element's outermost atom lies at a depth of 0.0 Å for Se and 1.6 Å for Mo", "note": "The lattice lengths are the unstrained crystal's, and the bare levels the strained film's.", "hse06_gap_eV": 1.4, "r2scan_rvv10_gap_without_spin_orbit_coupling_eV": 1.0, "spin_orbit_coupling_included": true, "bare_ionisation_energy_eV": 5.56, "bare_electron_affinity_eV": 4.16}, "fit": "8 cells of MoSe₂(0001) on 1 of NbO₂(100), with [1-100] along [001], in 81.9 Å² and 288 atoms; the film is strained by +4.4% and +3.4% in the plane and −2.0% along its normal", "values": {"valence_offset_eV": 0.17, "conduction_offset_eV": 0.05, "work_of_separation_J_per_m2": 0.35, "shortest_distance_across_A": 3.11, "interface_dipole_eV": 0.84, "alignment": "between types I and II, as the two conduction edges are nearly level"}, "standard_errors": {"valence_offset_eV": 0.01, "conduction_offset_eV": 0.01, "interface_dipole_eV": 0.02, "shortest_distance_across_A": 0.01}, "definitions": {"valence_offset_eV": "The film's valence edge less the substrate's.", "conduction_offset_eV": "The film's conduction edge less the substrate's.", "work_of_separation_J_per_m2": "The energy to part the interface into two relaxed slabs, with the film still strained.", "shortest_distance_across_A": "The shortest distance between an atom of the substrate and one of the film.", "interface_dipole_eV": "How far joining raises the film's levels against the substrate's, from where a common vacuum level puts them.", "standard_errors": "Rough allowances for tied endings, a field in a slab, charge in r²SCAN's bands or a semimetal's gap on the k-mesh. They aren't statistical, and leave out the method's own error."}, "search": ["the learned potential PET-MAD, with D3's dispersion, relaxed 32 placings of 2 pairs of endings, and has a work of separation of 0.39 J/m² for this one", "NbO₂ ends, before relaxing and in one cell of its face, in O₄, Nb₈O₈ at 1.5 Å, O₄ at 3.0 Å", "MoSe₂ ends, before relaxing and in one cell of its face, in Se, Mo at 1.7 Å"], "other_endings": ["in the same DFT with NbO₂ ending in another arrangement of the same planes, which ranks 0.01 J/m² behind: valence offset +0.15 eV, conduction offset +0.04 eV, dipole +0.81 eV and work of separation 0.35 J/m², with a bare ionisation energy of 4.90 eV for NbO₂ and Se–O nearest across (its joined cell's furthest atom, of Nb, moved 0.35 Å; less sure, for next to no gap in the joined cell and states deep in a bare slab's gap)", "another pair of endings ties with the first, in this ranking or in the potential's alone, so its values could have come first"], "bonding": "shortest distance across 3.11 Å (Se–O, the film's atom first); contacts within 1.17 times their covalent radii and 0.7 Å of both atoms' shortest: none", "structure": {"cell_A": [[5.986, 0.0, 0.0], [0.0, 13.685, 0.0], [0.0, 0.0, 64.8]], "symbols": "O O O O Nb Nb O O O O Nb Nb O O Nb Nb O O Nb Nb O O O O O O O O Nb Nb O O Nb Nb O O Nb Nb O O O O Nb Nb O O O O O O O O Nb Nb O O O O Nb Nb O O Nb Nb O O Nb Nb O O O O O O O O Nb Nb Nb Nb O O O O Nb Nb O O O O Nb Nb O O O O O O O O Nb Nb O O O O Nb Nb O O Nb Nb O O Nb Nb O O O O O O O O Nb Nb O O Nb Nb O O Nb Nb O O O O Nb Nb O O O O O O O O Nb Nb O O O O Nb Nb O O Nb Nb O O Nb Nb O O O O O O O O Nb Nb O O Nb Nb O O Nb Nb O O O O Nb Nb O O O O Se Mo Se Se Mo Se Se Mo Se Se Mo Se Se Mo Se Se Mo Se Se Mo Se Se Mo Se Se Mo Se Se Mo Se Se Mo Se Se Mo Se Se Mo Se Se Mo Se Se Mo Se Se Mo Se Se Mo Se Se Mo Se Se Mo Se Se Mo Se Se Mo Se Se Mo Se Se Mo Se Se Mo Se Se Mo Se Se Mo Se Se Mo Se Se Mo Se Se Mo Se Se Mo Se Se Mo Se Se Mo Se", "substrate_atoms": 192, "positions_from_the_learned_potential_A": [[5.23, 12.0, 6.61], [5.25, 5.16, 6.61], [2.25, 12.0, 6.64], [2.23, 5.16, 6.64], [2.05, 1.74, 8.11], [2.44, 8.58, 8.1], [3.79, 7.15, 7.67], [0.7, 0.31, 7.67], [0.7, 3.18, 7.7], [3.79, 10.02, 7.7], [0.72, 11.84, 7.77], [3.76, 5.0, 7.77], [3.76, 3.04, 7.8], [0.72, 9.89, 7.8], [3.75, 12.17, 7.83], [0.73, 5.33, 7.83], [0.7, 7.28, 7.77], [3.78, 0.44, 7.77], [5.09, 8.58, 8.28], [5.39, 1.74, 8.28], [2.24, 12.02, 9.24], [2.25, 5.17, 9.24], [5.24, 11.98, 9.23], [5.23, 5.14, 9.23], [2.51, 1.6, 9.9], [1.98, 8.46, 9.9], [5.17, 1.68, 10.09], [5.3, 8.52, 10.09], [2.45, 5.07, 11.29], [2.04, 11.92, 11.29], [0.72, 6.39, 11.33], [3.77, 13.23, 11.33], [3.63, 1.47, 11.5], [0.86, 8.32, 11.5], [3.72, 10.56, 11.27], [0.76, 3.72, 11.27], [0.95, 1.76, 11.32], [3.54, 8.6, 11.31], [0.71, 10.39, 11.32], [3.78, 3.54, 11.32], [3.84, 6.62, 11.33], [0.64, 13.47, 11.33], [5.36, 11.9, 11.5], [5.11, 5.06, 11.5], [5.22, 1.72, 12.73], [5.25, 8.56, 12.73], [2.31, 1.71, 12.92], [2.18, 8.55, 12.92], [2.18, 5.14, 13.25], [2.31, 11.98, 13.25], [5.25, 5.13, 13.44], [5.22, 11.97, 13.44], [5.08, 8.56, 14.65], [5.39, 1.72, 14.65], [0.68, 0.17, 14.79], [3.81, 7.01, 14.79], [3.79, 10.09, 14.8], [0.7, 3.25, 14.8], [3.56, 5.0, 14.8], [0.93, 11.84, 14.8], [0.74, 9.93, 14.8], [3.75, 3.09, 14.8], [0.9, 5.28, 14.8], [3.59, 12.12, 14.8], [3.76, 0.36, 14.8], [0.73, 7.2, 14.8], [2.07, 1.71, 14.93], [2.42, 8.55, 14.93], [5.25, 5.13, 16.18], [5.23, 11.97, 16.18], [2.19, 5.13, 16.33], [2.3, 11.98, 16.33], [5.29, 8.55, 16.68], [5.19, 1.71, 16.68], [2.24, 8.56, 16.84], [2.25, 1.71, 16.84], [5.42, 11.97, 18.09], [5.06, 5.13, 18.09], [0.59, 8.4, 18.21], [3.89, 1.56, 18.21], [3.73, 13.33, 18.21], [0.76, 6.49, 18.21], [0.76, 3.75, 18.21], [3.73, 10.6, 18.21], [3.92, 8.68, 18.22], [0.57, 1.84, 18.22], [3.69, 3.6, 18.22], [0.8, 10.44, 18.22], [0.81, 13.52, 18.22], [3.68, 6.67, 18.22], [2.4, 5.13, 18.37], [2.09, 11.97, 18.37], [2.23, 8.56, 19.57], [2.26, 1.72, 19.57], [5.3, 8.55, 19.76], [5.17, 1.71, 19.76], [5.17, 11.98, 20.1], [5.3, 5.14, 20.1], [2.26, 11.97, 20.29], [2.23, 5.13, 20.29], [2.09, 1.72, 21.49], [2.4, 8.56, 21.49], [3.68, 7.01, 21.63], [0.81, 0.17, 21.63], [0.8, 3.25, 21.64], [3.69, 10.09, 21.64], [0.57, 11.84, 21.64], [3.92, 5.0, 21.64], [3.73, 3.09, 21.64], [0.76, 9.93, 21.64], [3.89, 12.12, 21.64], [0.59, 5.28, 21.64], [0.76, 7.2, 21.65], [3.73, 0.36, 21.65], [5.06, 8.55, 21.77], [5.42, 1.71, 21.77], [2.25, 11.97, 23.02], [2.24, 5.13, 23.02], [5.19, 11.98, 23.18], [5.29, 5.13, 23.18], [2.3, 1.71, 23.52], [2.19, 8.55, 23.52], [5.23, 1.71, 23.68], [5.25, 8.56, 23.68], [2.42, 5.13, 24.93], [2.07, 11.97, 24.93], [0.73, 6.49, 25.05], [3.76, 13.33, 25.05], [3.59, 1.56, 25.05], [0.9, 8.4, 25.05], [3.75, 10.6, 25.06], [0.74, 3.75, 25.06], [0.93, 1.84, 25.06], [3.56, 8.68, 25.06], [0.7, 10.44, 25.06], [3.79, 3.6, 25.06], [3.81, 6.67, 25.07], [0.68, 13.52, 25.07], [5.39, 11.97, 25.21], [5.08, 5.13, 25.21], [5.22, 1.72, 26.41], [5.25, 8.56, 26.41], [2.31, 1.71, 26.6], [2.18, 8.55, 26.6], [2.18, 5.14, 26.94], [2.31, 11.98, 26.94], [5.25, 5.13, 27.13], [5.22, 11.97, 27.13], [5.12, 8.58, 28.36], [5.35, 1.73, 28.36], [0.66, 0.18, 28.51], [3.84, 7.03, 28.51], [3.82, 10.11, 28.56], [0.66, 3.27, 28.56], [3.55, 5.03, 28.46], [0.95, 11.87, 28.45], [0.76, 9.93, 28.56], [3.73, 3.09, 28.57], [0.9, 5.29, 28.44], [3.59, 12.13, 28.45], [3.75, 0.39, 28.56], [0.74, 7.23, 28.55], [2.02, 1.73, 28.55], [2.47, 8.57, 28.55], [5.22, 5.15, 29.86], [5.26, 12.01, 29.86], [2.16, 5.16, 30.04], [2.32, 12.02, 30.04], [5.23, 8.54, 30.57], [5.25, 1.69, 30.58], [2.26, 8.51, 30.57], [2.22, 1.67, 30.58], [5.39, 11.96, 31.68], [5.1, 5.12, 31.67], [3.75, 13.25, 32.1], [0.73, 6.4, 32.12], [0.75, 8.37, 31.98], [3.75, 1.52, 31.97], [0.73, 3.83, 32.11], [3.77, 10.68, 32.12], [3.78, 8.71, 32.02], [0.73, 1.86, 32.05], [3.79, 3.63, 32.09], [0.71, 10.45, 32.05], [0.7, 13.44, 32.18], [3.78, 6.61, 32.11], [2.44, 5.12, 31.9], [2.06, 11.96, 31.91], [2.24, 8.57, 33.14], [2.27, 1.72, 33.15], [5.26, 8.53, 33.17], [5.22, 1.7, 33.18], [5.77, 2.63, 58.19], [0.78, 0.92, 56.58], [5.77, 2.63, 54.97], [0.78, 0.92, 51.75], [5.77, 2.63, 50.13], [0.78, 0.92, 48.51], [5.77, 2.63, 45.32], [0.78, 0.92, 43.7], [5.77, 2.63, 42.08], [0.8, 0.92, 38.88], [5.79, 2.64, 37.27], [0.81, 0.92, 35.69], [5.77, 6.05, 58.19], [0.78, 4.34, 56.58], [5.77, 6.05, 54.97], [0.78, 4.34, 51.75], [5.77, 6.05, 50.13], [0.78, 4.34, 48.51], [5.77, 6.05, 45.32], [0.78, 4.34, 43.7], [5.77, 6.05, 42.08], [0.8, 4.35, 38.87], [5.78, 6.05, 37.25], [0.81, 4.34, 35.61], [2.77, 4.34, 58.19], [3.77, 2.63, 56.58], [2.77, 4.34, 54.97], [3.78, 2.63, 51.75], [2.78, 4.34, 50.13], [3.77, 2.63, 48.51], [2.78, 4.34, 45.32], [3.78, 2.63, 43.7], [2.78, 4.34, 42.08], [3.79, 2.64, 38.88], [2.79, 4.35, 37.26], [3.8, 2.64, 35.68], [5.77, 9.48, 58.19], [0.78, 7.77, 56.58], [5.77, 9.47, 54.97], [0.78, 7.76, 51.75], [5.77, 9.47, 50.13], [0.78, 7.76, 48.51], [5.77, 9.47, 45.32], [0.78, 7.76, 43.7], [5.77, 9.47, 42.08], [0.8, 7.77, 38.86], [5.8, 9.48, 37.25], [0.81, 7.75, 35.68], [2.77, 7.76, 58.19], [3.77, 6.05, 56.58], [2.77, 7.76, 54.97], [3.78, 6.05, 51.75], [2.78, 7.76, 50.13], [3.77, 6.05, 48.51], [2.78, 7.76, 45.32], [3.78, 6.05, 43.7], [2.78, 7.76, 42.08], [3.8, 6.06, 38.87], [2.8, 7.76, 37.25], [3.79, 6.04, 35.61], [5.77, 12.9, 58.19], [0.78, 11.19, 56.58], [5.77, 12.9, 54.97], [0.78, 11.18, 51.75], [5.77, 12.89, 50.13], [0.78, 11.18, 48.51], [5.77, 12.89, 45.32], [0.78, 11.18, 43.7], [5.77, 12.89, 42.08], [0.8, 11.19, 38.86], [5.79, 12.89, 37.25], [0.81, 11.2, 35.59], [2.77, 11.19, 58.19], [3.77, 9.48, 56.58], [2.77, 11.18, 54.97], [3.78, 9.47, 51.75], [2.78, 11.18, 50.13], [3.77, 9.47, 48.51], [2.78, 11.18, 45.32], [3.78, 9.47, 43.7], [2.78, 11.18, 42.08], [3.8, 9.48, 38.86], [2.79, 11.2, 37.25], [3.8, 9.49, 35.67], [2.77, 0.92, 58.19], [3.77, 12.9, 56.58], [2.77, 0.92, 54.97], [3.78, 12.89, 51.75], [2.78, 0.92, 50.13], [3.77, 12.9, 48.51], [2.78, 0.92, 45.32], [3.78, 12.89, 43.7], [2.78, 0.92, 42.08], [3.8, 12.89, 38.87], [2.8, 0.92, 37.27], [3.79, 12.9, 35.62]], "relaxed_positions_A": [[5.23, 12.0, 6.61], [5.25, 5.16, 6.61], [2.25, 12.0, 6.64], [2.23, 5.16, 6.64], [2.05, 1.74, 8.11], [2.44, 8.58, 8.1], [3.79, 7.15, 7.67], [0.7, 0.31, 7.67], [0.7, 3.18, 7.7], [3.79, 10.02, 7.7], [0.72, 11.84, 7.77], [3.76, 5.0, 7.77], [3.76, 3.04, 7.8], [0.72, 9.89, 7.8], [3.75, 12.17, 7.83], [0.73, 5.33, 7.83], [0.7, 7.28, 7.77], [3.78, 0.44, 7.77], [5.09, 8.58, 8.28], [5.39, 1.74, 8.28], [2.24, 12.02, 9.24], [2.25, 5.17, 9.24], [5.24, 11.98, 9.23], [5.23, 5.14, 9.23], [2.51, 1.6, 9.9], [1.98, 8.46, 9.9], [5.17, 1.68, 10.09], [5.3, 8.52, 10.09], [2.45, 5.07, 11.29], [2.04, 11.92, 11.29], [0.72, 6.39, 11.33], [3.77, 13.23, 11.33], [3.63, 1.47, 11.5], [0.86, 8.32, 11.5], [3.72, 10.56, 11.27], [0.76, 3.72, 11.27], [0.95, 1.76, 11.32], [3.54, 8.6, 11.31], [0.71, 10.39, 11.32], [3.78, 3.54, 11.32], [3.84, 6.62, 11.33], [0.64, 13.47, 11.33], [5.36, 11.9, 11.5], [5.11, 5.06, 11.5], [5.22, 1.72, 12.73], [5.25, 8.56, 12.73], [2.31, 1.71, 12.92], [2.18, 8.55, 12.92], [2.18, 5.14, 13.25], [2.31, 11.98, 13.25], [5.25, 5.13, 13.44], [5.22, 11.97, 13.44], [5.08, 8.56, 14.65], [5.39, 1.72, 14.65], [0.68, 0.17, 14.79], [3.81, 7.01, 14.79], [3.79, 10.09, 14.8], [0.7, 3.25, 14.8], [3.56, 5.0, 14.8], [0.93, 11.84, 14.8], [0.74, 9.93, 14.8], [3.75, 3.09, 14.8], [0.9, 5.28, 14.8], [3.59, 12.12, 14.8], [3.76, 0.36, 14.8], [0.73, 7.2, 14.8], [2.07, 1.71, 14.93], [2.42, 8.55, 14.93], [5.25, 5.13, 16.18], [5.23, 11.97, 16.18], [2.19, 5.13, 16.33], [2.3, 11.98, 16.33], [5.29, 8.55, 16.68], [5.19, 1.71, 16.68], [2.24, 8.56, 16.84], [2.25, 1.71, 16.84], [5.42, 11.97, 18.09], [5.06, 5.13, 18.09], [0.59, 8.4, 18.21], [3.89, 1.56, 18.21], [3.73, 13.33, 18.21], [0.76, 6.49, 18.21], [0.76, 3.75, 18.21], [3.73, 10.6, 18.21], [3.92, 8.68, 18.22], [0.57, 1.84, 18.22], [3.69, 3.6, 18.22], [0.8, 10.44, 18.22], [0.81, 13.52, 18.22], [3.68, 6.67, 18.22], [2.4, 5.13, 18.37], [2.09, 11.97, 18.37], [2.23, 8.56, 19.57], [2.26, 1.72, 19.57], [5.3, 8.55, 19.76], [5.17, 1.71, 19.76], [5.17, 11.98, 20.1], [5.3, 5.14, 20.1], [2.26, 11.97, 20.29], [2.23, 5.13, 20.29], [2.09, 1.72, 21.49], [2.4, 8.56, 21.49], [3.68, 7.01, 21.63], [0.81, 0.17, 21.63], [0.8, 3.25, 21.64], [3.69, 10.09, 21.64], [0.57, 11.84, 21.64], [3.92, 5.0, 21.64], [3.73, 3.09, 21.64], [0.76, 9.93, 21.64], [3.89, 12.12, 21.64], [0.59, 5.28, 21.64], [0.76, 7.2, 21.65], [3.73, 0.36, 21.65], [5.06, 8.55, 21.77], [5.42, 1.71, 21.77], [2.25, 11.97, 23.02], [2.24, 5.13, 23.02], [5.19, 11.98, 23.18], [5.29, 5.13, 23.18], [2.3, 1.71, 23.52], [2.19, 8.55, 23.52], [5.23, 1.71, 23.68], [5.25, 8.56, 23.68], [2.42, 5.13, 24.93], [2.07, 11.97, 24.93], [0.73, 6.49, 25.05], [3.76, 13.33, 25.05], [3.59, 1.56, 25.05], [0.9, 8.4, 25.05], [3.75, 10.6, 25.06], [0.74, 3.75, 25.06], [0.93, 1.84, 25.06], [3.56, 8.68, 25.06], [0.7, 10.44, 25.06], [3.79, 3.6, 25.06], [3.81, 6.67, 25.07], [0.68, 13.52, 25.07], [5.39, 11.97, 25.21], [5.08, 5.13, 25.21], [5.22, 1.72, 26.41], [5.25, 8.56, 26.41], [2.31, 1.71, 26.6], [2.18, 8.55, 26.6], [2.18, 5.14, 26.94], [2.31, 11.98, 26.94], [5.25, 5.13, 27.13], [5.22, 11.97, 27.13], [5.12, 8.56, 28.38], [5.35, 1.72, 28.38], [0.66, 0.18, 28.51], [3.83, 7.02, 28.5], [3.83, 10.1, 28.56], [0.66, 3.26, 28.56], [3.57, 5.03, 28.43], [0.92, 11.87, 28.43], [0.75, 9.92, 28.54], [3.74, 3.08, 28.54], [0.9, 5.26, 28.46], [3.59, 12.11, 28.47], [3.75, 0.36, 28.56], [0.74, 7.2, 28.55], [2.06, 1.73, 28.57], [2.44, 8.57, 28.57], [5.21, 5.14, 29.85], [5.27, 11.99, 29.86], [2.25, 5.15, 30.01], [2.22, 12.0, 30.02], [5.22, 8.52, 30.59], [5.24, 1.72, 30.59], [2.28, 8.51, 30.58], [2.22, 1.7, 30.58], [5.38, 11.96, 31.7], [5.1, 5.13, 31.68], [3.73, 13.27, 32.07], [0.74, 6.4, 32.11], [0.74, 8.39, 31.97], [3.76, 1.54, 31.98], [0.74, 3.83, 32.07], [3.74, 10.67, 32.09], [3.77, 8.69, 32.09], [0.73, 1.84, 32.1], [3.76, 3.66, 32.11], [0.73, 10.46, 32.01], [0.72, 13.46, 32.09], [3.76, 6.59, 32.12], [2.4, 5.12, 31.89], [2.06, 11.96, 31.91], [2.22, 8.55, 33.17], [2.27, 1.72, 33.18], [5.27, 8.54, 33.2], [5.21, 1.7, 33.2], [5.77, 2.63, 58.32], [0.78, 0.92, 56.7], [5.77, 2.63, 55.09], [0.79, 0.92, 51.87], [5.77, 2.63, 50.25], [0.79, 0.92, 48.63], [5.77, 2.63, 45.44], [0.79, 0.92, 43.82], [5.77, 2.63, 42.2], [0.79, 0.91, 39.03], [5.78, 2.63, 37.41], [0.8, 0.91, 35.82], [5.77, 6.06, 58.32], [0.78, 4.35, 56.7], [5.77, 6.05, 55.09], [0.79, 4.34, 51.87], [5.77, 6.05, 50.25], [0.79, 4.34, 48.63], [5.77, 6.05, 45.44], [0.79, 4.34, 43.82], [5.77, 6.05, 42.2], [0.79, 4.34, 39.02], [5.78, 6.04, 37.4], [0.8, 4.33, 35.78], [2.78, 4.35, 58.32], [3.78, 2.63, 56.7], [2.78, 4.34, 55.09], [3.78, 2.63, 51.87], [2.78, 4.34, 50.25], [3.78, 2.63, 48.63], [2.78, 4.34, 45.44], [3.78, 2.63, 43.82], [2.78, 4.34, 42.2], [3.79, 2.63, 39.03], [2.78, 4.34, 37.41], [3.79, 2.64, 35.81], [5.77, 9.48, 58.32], [0.78, 7.77, 56.7], [5.77, 9.48, 55.09], [0.79, 7.76, 51.87], [5.77, 9.47, 50.25], [0.79, 7.76, 48.63], [5.77, 9.47, 45.44], [0.79, 7.76, 43.82], [5.77, 9.47, 42.2], [0.79, 7.76, 39.02], [5.78, 9.47, 37.4], [0.8, 7.74, 35.81], [2.78, 7.77, 58.32], [3.78, 6.06, 56.7], [2.78, 7.77, 55.09], [3.78, 6.05, 51.87], [2.78, 7.76, 50.25], [3.78, 6.05, 48.63], [2.78, 7.76, 45.44], [3.78, 6.05, 43.82], [2.78, 7.76, 42.2], [3.79, 6.05, 39.02], [2.79, 7.76, 37.4], [3.78, 6.04, 35.78], [5.77, 12.9, 58.32], [0.78, 11.19, 56.7], [5.77, 12.9, 55.09], [0.79, 11.18, 51.87], [5.77, 12.9, 50.25], [0.79, 11.19, 48.63], [5.77, 12.9, 45.44], [0.79, 11.18, 43.82], [5.77, 12.9, 42.2], [0.8, 11.18, 39.01], [5.78, 12.89, 37.4], [0.8, 11.19, 35.77], [2.78, 11.19, 58.32], [3.78, 9.48, 56.7], [2.78, 11.19, 55.09], [3.78, 9.47, 51.87], [2.78, 11.19, 50.25], [3.78, 9.48, 48.63], [2.78, 11.18, 45.44], [3.78, 9.47, 43.82], [2.78, 11.18, 42.2], [3.79, 9.48, 39.02], [2.79, 11.19, 37.4], [3.79, 9.48, 35.81], [2.78, 0.92, 58.32], [3.78, 12.9, 56.7], [2.78, 0.92, 55.09], [3.78, 12.89, 51.87], [2.78, 0.92, 50.25], [3.78, 12.9, 48.63], [2.78, 0.92, 45.44], [3.78, 12.9, 43.82], [2.78, 0.92, 42.2], [3.79, 12.89, 39.02], [2.79, 0.92, 37.41], [3.78, 12.9, 35.78]], "largest_force_eV_per_A": 0.076}, "notes_on_the_results": {"warnings": ["Alone, the slab of NbO₂ has states deep in its gap, as a face that isn't fully reconstructed does. Its bare levels, the dipole and the work may therefore be far from a real surface's, and so may the line-up where the crystals hardly bond.", "The joined cell has next to no gap in r²SCAN, so the offsets depend on how the states there are filled."]}, "run_times": ["structure search with the learned potential PET-MAD and D3 (288 atoms): 648 s on 16 vCPUs (AMD EPYC).", "r²SCAN+rVV10 potentials and edges of a bulk crystal in our DFT code, 2 runs (6 to 48 atoms): 5 to 22 s each on 16 vCPUs (AMD EPYC).", "HSE06 band edges of a bulk crystal in our DFT code (48 atoms): 22 s on 60 vCPUs (AMD EPYC).", "HSE06 band edges of a bulk crystal in our DFT code (6 atoms): 9 s on 16 vCPUs (AMD EPYC).", "r²SCAN+rVV10 relaxation of a slab in our DFT code, 2 runs (288 atoms): 2,258 to 2,470 s each on 60 vCPUs (Intel Xeon).", "r²SCAN+rVV10 single point of a slab in our DFT code, 2 runs (288 atoms): 339 to 578 s each on 60 vCPUs (Intel Xeon).", "r²SCAN+rVV10 relaxation of a slab in our DFT code, 3 runs (96 to 192 atoms): 212 to 1,253 s each on 16 vCPUs (AMD EPYC, Intel Xeon).", "r²SCAN+rVV10 single point of a slab in our DFT code, 3 runs (96 to 192 atoms): 71 to 217 s each on 16 vCPUs (AMD EPYC)."]}